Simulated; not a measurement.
{"property": "energy of slip along a plane", "host": "GaSb", "host_structure": "zinc-blende", "slip": "slip by 1/6[1 1 -2] on (1 1 1), in the glide set", "condition": "10×10²⁰ free electrons per cm³", "series": ["The slip by 1/6[1 1 -2] on (1 1 1), in the glide set in zinc-blende GaSb, by free carriers"], "definition": "It's the generalised stacking-fault energy: the excess over the perfect crystal, for each unit of area, as the crystal above a plane slips on that below. Its highest value is the unstable fault energy, and isn't a dislocation's Peierls barrier. On the straight path the atoms and the cell relax only along the normal. No atom relaxes along the vector, and the plane keeps its smallest cell, so a lower route may exist. The carriers have a uniform background of opposite charge in place of dopants, in the neutral crystal's lattice. The smearing weakens their binding, and a deep level can draw only on the carriers of this short cell.", "method": "r²SCAN, with plane waves and PAW, in a leaning periodic cell of 12 atoms with no vacuum, and one slip plane in its 21 Å. The learned potential PET-MAD mapped 99 shifts, up to 0.9 Å to either side of the straight path, in the unstrained neutral crystal. It found no route over 4% lower, and r²SCAN's top fell by under 2% when it was shaken and freed sideways. The plane waves faded out smoothly about a cutoff of 360 eV, with Gaussian smearing of 0.1 eV, and energies are taken to zero width. It was relaxed on 9×9×1 k-points, and its energy is on 19×19×2. The DFT code's search for lower electronic states ran on each final structure, and included magnetic ones. HSE06, PBEsol and LDA repeated the highest points and the end as single points on r²SCAN's structures, at 300, 300 and 300 eV. The structures were scaled by 0.997 for PBEsol and 0.986 for LDA, which brings the pure host to that functional's own volume. HSE06 took the coarser mesh, and its energies add r²SCAN's change from that to the finer one. There is no spin–orbit coupling, and no vibration or temperature. Neighbours are listed out to 3.24 Å, or to 1.22 times the nearest one's distance if that is more.", "known_errors": "The energy of slip hasn't been checked against measurements. Cells half as long again moved six curves' tops by 0.3% on average. A search on a wider grid, with about four times the points, found no lower unbroken path for any of 20 curves drawn at random. The effect of strain or of carriers hasn't been checked against measurements.", "doubts": ["Some of these results are doubtful; see the notes after them."], "geometry_r2SCAN": {"vector_in_the_printed_cells_ang": [2.168, 1.252, 0.0], "its_length_ang": 2.504, "gap_between_the_atomic_planes_ang": 0.885}, "straight_path": {"highest_energy_mJ_per_m2": {"r2SCAN": 1109, "HSE06": 1121, "PBEsol": 1074, "LDA": 1127}, "agreement": "The methods agree on the sign. They span 53, or 5% of their mean size.", "its_share_of_the_vector": 0.5, "steepest_slope_r2SCAN_GPa": 14.59, "curve_r2SCAN": {"share_of_the_vector": [0.1, 0.2, 0.3, 0.4, 0.5, 0.6, 0.7, 0.8, 0.9, 1.0], "energy_mJ_per_m2": [180, 532, 847, 1042, 1109, 1056, 872, 566, 221, 42.8], "restoring_stress_GPa": [12.52, 14.37, 10.43, 5.16, 0.28, -4.65, -10.05, -14.04, -12.32, 0.0], "expansion_along_the_normal_ang": [0.04, 0.13, 0.22, 0.29, 0.31, 0.28, 0.21, 0.11, 0.02, -0.02], "shortest_distance_across_the_plane_ang": ["Sb–Ga 2.57", "Sb–Ga 2.52", "Sb–Ga 2.51", "Sb–Ga 2.51", "Sb–Ga 2.51", "Sb–Ga 2.51", "Sb–Ga 2.51", "Sb–Ga 2.52", "Sb–Ga 2.56", "Sb–Ga 2.65"]}, "at_the_highest_point_r2SCAN": {"on_the_coarser_mesh_mJ_per_m2": 1087, "nearest_inequivalent_atoms": [{"element": "Sb", "height_ang": -4.15, "neighbours_ang": "4 Ga at 2.654", "bader_charge_e": -0.39}, {"element": "Ga", "height_ang": -3.26, "neighbours_ang": "1 Sb at 2.626, 3 Sb at 2.655", "bader_charge_e": 0.38}, {"element": "Sb", "height_ang": -0.64, "neighbours_ang": "2 Ga at 2.515, 1 Ga at 2.626", "bader_charge_e": -0.48}, {"element": "Ga", "height_ang": 0.64, "neighbours_ang": "2 Sb at 2.515, 1 Sb at 2.625", "bader_charge_e": 0.35}, {"element": "Sb", "height_ang": 3.26, "neighbours_ang": "1 Ga at 2.625, 3 Ga at 2.653", "bader_charge_e": -0.39}, {"element": "Ga", "height_ang": 4.14, "neighbours_ang": "4 Sb at 2.653", "bader_charge_e": 0.35}], "cell_ang": [[4.336, 0.0, 0.0], [2.168, 3.755, 0.0], [1.084, 0.626, 21.551]], "atoms_ang": ["Ga 2.168 1.252 0.363", "Sb 2.168 1.252 3.015", "Ga 4.336 2.504 3.901", "Sb 4.336 2.504 6.551", "Ga 6.504 3.755 7.434", "Sb 6.504 3.755 10.060", "Ga 3.252 1.878 11.334", "Sb 3.252 1.878 13.959", "Ga 5.420 3.129 14.836", "Sb 5.420 3.129 17.489", "Ga 1.084 0.626 18.372", "Sb 1.084 0.626 21.028"]}}, "energy_at_the_straight_path's_end_mJ_per_m2": {"r2SCAN": 42.8, "HSE06": 35.0, "PBEsol": 40.0, "LDA": 38.5}, "perfect_crystal_r2SCAN": {"space_group": "F-43m (216)", "unstrained_cell_to_which_the_indices_refer": {"a_ang": 6.132, "b_ang": 6.132, "c_ang": 6.132, "alpha": 90.0, "beta": 90.0, "gamma": 90.0}, "bulk_modulus_at_fixed_shape_and_sites_GPa": 54, "unstrained_gap_eV": 0.42, "atoms": [{"element": "Ga", "neighbours_ang": "4 Sb at 2.655", "bader_charge_e": 0.34}, {"element": "Sb", "neighbours_ang": "4 Ga at 2.655", "bader_charge_e": -0.4}]}, "notes_on_the_results": {"doubts": ["In HSE06 the DFT code warned of gap_may_close. That is a numerical caution on a cell with little or no gap, and not a finding."]}, "run_times": ["r²SCAN relaxation of the perfect crystal, in the DFT code (2 atoms): 9 s on 8 vCPUs (AMD EPYC).", "a search of paths of slip on the learned potential PET-MAD (8 atoms): 16 s on 16 vCPUs (AMD EPYC).", "r²SCAN single points of the perfect crystal, in the DFT code (12 atoms): 266 s on 8 vCPUs (Intel Xeon).", "r²SCAN relaxations and single points along a slip, in the DFT code, 2 runs (12 atoms): 193 to 1,169 s each on 16 vCPUs (AMD EPYC 9755, Intel Xeon).", "HSE06 single points on r²SCAN's structures, in the DFT code (12 atoms): 185 s on 16 vCPUs (Intel Xeon).", "PBEsol search for the perfect crystal's volume, in the DFT code (2 atoms): 5 s on 8 vCPUs (AMD EPYC).", "PBEsol single points on r²SCAN's structures, in the DFT code (12 atoms): 108 s on 16 vCPUs (Intel Xeon 6975P-C).", "LDA search for the perfect crystal's volume, in the DFT code (2 atoms): 4 s on 8 vCPUs (AMD EPYC).", "LDA single points on r²SCAN's structures, in the DFT code (12 atoms): 117 s on 16 vCPUs (AMD EPYC 9755)."]}